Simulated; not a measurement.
{"formula": "Na4Ra3Sb4", "space_group": "Immm", "property": "orbital make-up of the electronic states", "method": {"name": "r²SCAN+rVV10, with Löwdin's projections of the states", "program": "our DFT code", "known_error": "In our tests on 61 crystals, our DFT code and VASP agreed within 0.05 eV on a centre and 1 point on a share nine times in ten, but another choice of orbitals often changes a share by 10 to 60% of itself, and typically moves a centre by 0.1 eV, or by 0.3 for an early metal's d and 0.7 for a metal's p."}, "notes": ["Our DFT code projects the states on free atoms' orbitals, made orthogonal by Löwdin's method, and our own script averages over energy, so counts and shares are approximate.", "A shell's centre is the mean energy of the middle 80% of its filled states, over all its element's atoms, and its marks are the means around their 10% and 90% points. Its count includes its share of the bonds, so a formally empty shell has one too.", "Energies are from the valence-band top, and states are counted down to −17 eV. A shell may have gaps between its marks, so its centre is a mean and needn't be a level. Weight in a distant band can pull a mark far out, and the centre too.", "The shares of the highest filled and the lowest empty state are means over any states that are degenerate with them. Those within 0.3 eV can differ, since a flatter band nearby can outweigh that state.", "The rest of the states lies in shells that aren't named, such as most elements' outer s, or in no orbital, as between the atoms. Most metals' empty p shells aren't projected on, so their neighbours' counts and shares take in part of that weight.", "The empty d shell of Ra is projected on for the shares, and not for the counts.", "The d shell of Ra is wide enough to take in part of the neighbours' states, so its weight in the filled states can be too high.", "These states are calculated without spin–orbit coupling, which would split Sb 5p, and could mix or swap the make-up of the band edges.", "The remaining notes are on the crystal's structure and ground state.", "Nearly all the compounds of Ra from which the hull is built are copies of like elements' compounds, so a missing competing phase is likelier than usual."], "caution": "The crystal's structure or ground state is in some doubt; see the notes after the results.", "structure": {"cell": {"a": 5.29, "b": 8.16, "c": 17.421}, "sites": [["Na", "8l", 0, 0.3022, 0.3246], ["Ra", "2a", 0, 0, 0], ["Ra", "4j", 0.5, 0, 0.3706], ["Sb", "4h", 0, 0.1764, 0.5], ["Sb", "4i", 0, 0, 0.2106]], "relaxed_in": "r²SCAN+rVV10", "starting_structure": "a guess, made by putting other elements into another crystal's structure, with its cell estimated from like compounds, by learned potentials and a fit to DFT's volumes"}, "values": {"filled_shells": {"Sb 5s": {"electrons_per_atom": 1.8, "centre_eV": -8.23, "lower_mark_eV": -9.7, "upper_mark_eV": -7.3}, "Sb 5p": {"electrons_per_atom": 4.6, "centre_eV": -1.4, "lower_mark_eV": -2.8, "upper_mark_eV": -0.5}}, "shares_within_0.3_eV_of_the_valence_band_top_percent": {"Sb 5p": 88, "Ra 6d": 8, "the rest": 4}, "shares_within_0.3_eV_of_the_conduction_band_bottom_percent": {"Ra 6d": 46, "Sb 5p": 37, "Sb 5s": 8, "the rest": 10}, "shares_of_the_highest_filled_state_percent": {"Sb 5p": 93, "Ra 6d": 4, "the rest": 2}, "shares_of_the_lowest_empty_state_percent": {"Ra 6d": 47, "Sb 5p": 35, "Sb 5s": 9, "the rest": 10}}, "ground_state": {"method": "r²SCAN+rVV10", "program": "our DFT code", "energy_above_hull_meV_per_atom": 0, "magnetic_order": "none"}, "notes_on_the_results": {"notes": ["The remaining notes are on the crystal's structure and ground state.", "In r²SCAN+rVV10, a gap as narrow as this crystal's is often half the real one, or less."]}, "run_times": {"this_property": ["Our DFT code, r²SCAN+rVV10 single point with density of states, 2 runs (11 atoms, 6×6×6 k-mesh, 11×11×11 k-mesh for the density of states): 72 s to 1.7 min each on 16 vCPUs (Intel Xeon).", "Of these, the runs added for the analysis of the shells (methods run: r²SCAN+rVV10) used 19 vCPU-minutes.", "Of these, the runs added for the analysis of the band edges (methods run: r²SCAN+rVV10) used 27 vCPU-minutes.", "A calculation may also rest on runs that weren't added for it."]}}